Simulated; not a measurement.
{"title": "Ordered monolayers of R–COOH (R = phenyl) on bare W(110)", "method": "Plane-wave PAW DFT in VASP 6.6.1, at 0 K with no vibrations. rev-vdW-DF2 relaxed the structures, and r²SCAN+rVV10, optB88-vdW and BEEF-vdW are single points on those. The three vdW-DFs use VASP's recommended PAW datasets at 500 eV, and r²SCAN+rVV10 harder ones at 600 eV. The single points have real-space projectors, a dipole correction and on a metal a finer mesh of k-points than the relaxations. Smearing is Gaussian, of 0.15 eV on a metal and otherwise 0.03, and energies are extrapolated to none. At each density, rigid molecules with extended chains were packed from random starts, the learned potential PET-MAD-S with D3 relaxed and varied the best of those, and DFT relaxed the lowest few. The free molecule is the lowest of up to four conformers, with its chain extended. A second search on the potential began from the lowest arrangements of the heads and their protons that it had found with ethyl tails. Where a layer seemed to lie too high it had a further start, which was built from a like layer with another tail or on a like face, or came from a longer search on the potential. Further searches started with a ring lying flat on the face, and at each density also with an upright molecule beside it. That one had to stay bound to the face.", "known_errors": "This kind of calculation missed our marks against measured monolayers, each of which was compared at its measured density, or else at the one with the lowest energy per molecule. For 33 layers the change of work function was off by 0.5 to 0.6 eV (69 to 87%, by the functional), mostly too negative, which is about as poor as guessing one value. Only 8 of those were measured from a clean face, and there rev-vdW-DF2 was off by 0.4 eV (56%). The tilts of 22 were off by 23° (109%), mostly too large. The thicknesses of 13 were off by 18%, and the densities of 18 by 19%, both mostly too small. The energies are unchecked. A second, harder search of 55 random layers found a packing over 0.1 eV lower for 3 of them, by up to 0.3 eV (16%). It moved their changes of work function, which depend strongly on the packing, by about 0.14 eV (12%) on average, and by up to 1.6 eV. Finer k-points moved 16 layers' energies by at most 0.02 eV (0.3% on average). The layer is a perfect crystal with at most three molecules in its cell, on a flat face. So small a cell can space the heads unevenly, which overstates a layer's crowding. A real layer has disordered chains, domains and pinholes, and may rebuild the face, as thiolates do on Cu, Ag and Au by binding adatoms. The search started from the stated form of the head, with acidic protons free to move, so another form may be lower. No barrier to forming the layer, or to its falling apart, was calculated. The energies leave out the entropy that a gas loses on binding, and any solvent, so they don't by themselves say which density forms. ", "face": {"name": "bare W(110)", "made": "The slab was cut from the bulk crystal, with 4 atomic layers. The lowest 2 are held at the bulk's places. It keeps the lattice constants of r²SCAN+rVV10, and was relaxed again in each layer's own cell."}, "molecule": {"formula": "C₇H₆O₂", "smiles": "OC(=O)c1ccccc1", "R": "phenyl"}, "equation": "R–COOH → RCOO* + ½ H₂", "notation": "* marks what is on the face, and a negative energy is downhill from the clean face and the gas. A tilt is from the face's normal, and the thickness runs from the clean face's highest atom to each molecule's highest, both other than H, and is averaged over the cell's molecules. The change of work function is that of the vacuum level over the face, against that under the slab.", "layers": [{"molecules_per_nm²": 4.72, "area_per_molecule_Å²": 21.2, "molecules_in_the_cell": 2, "k_points": "5×9", "energy_of_the_equation_per_molecule_eV": {"rev-vdW-DF2": -2.53, "r²SCAN+rVV10": -2.69, "optB88-vdW": -2.75, "BEEF-vdW": -2.11}, "energy_per_area_in_rev-vdW-DF2_eV_per_nm²": -11.9, "change_of_work_function_eV": {"rev-vdW-DF2": -2.02, "r²SCAN+rVV10": -2.18, "optB88-vdW": -1.98, "BEEF-vdW": -1.94}, "work_function_of_the_clean_slab_eV": {"rev-vdW-DF2": 5.07, "r²SCAN+rVV10": 5.02, "optB88-vdW": 5.05, "BEEF-vdW": 5.05}, "tilt_of_each_tail_degrees": [12, 12], "thickness_Å": 6.9, "each_molecule's_bonds_to_the_face_Å": ["O–W 2.08, O–W 2.09", "O–W 2.08, O–W 2.09"], "packings_relaxed_with_the_potential": 238, "DFT's_other_packings_above_it_eV_per_molecule": [0.04, 0.04, 0.04]}, {"molecules_per_nm²": 4.04, "area_per_molecule_Å²": 24.7, "molecules_in_the_cell": 2, "k_points": "6×7", "energy_of_the_equation_per_molecule_eV": {"rev-vdW-DF2": -2.62, "r²SCAN+rVV10": -2.87, "optB88-vdW": -2.57, "BEEF-vdW": -1.74}, "energy_per_area_in_rev-vdW-DF2_eV_per_nm²": -10.6, "change_of_work_function_eV": {"rev-vdW-DF2": -1.14, "r²SCAN+rVV10": -1.26, "optB88-vdW": -1.08, "BEEF-vdW": -1.02}, "work_function_of_the_clean_slab_eV": {"rev-vdW-DF2": 5.07, "r²SCAN+rVV10": 5.01, "optB88-vdW": 5.06, "BEEF-vdW": 5.05}, "tilt_of_each_tail_degrees": [87, 9], "thickness_Å": 5.4, "each_molecule's_bonds_to_the_face_Å": ["O–W 2.05, C–W 2.15, C–W 2.21, C–W 2.38, C–W 2.42, C–W 2.43, C–W 2.44, C–W 2.45, C–W 2.51, C–W 2.58, C–W 2.64", "O–W 2.06, O–W 2.10"], "packings_relaxed_with_the_potential": 234, "DFT's_other_packings_above_it_eV_per_molecule": [0.06, 0.14, 0.16, 0.16], "doubts": ["Some of these results are doubtful; see the notes after them."], "notes_on_the_results": {"doubts": ["A ring has leant over, and binds the metal through its own carbons, so its values are unlike an upright layer's, which in BEEF-vdW is often the lower."]}}, {"molecules_per_nm²": 3.54, "area_per_molecule_Å²": 28.3, "molecules_in_the_cell": 2, "k_points": "5×7", "energy_of_the_equation_per_molecule_eV": {"rev-vdW-DF2": -3.17, "r²SCAN+rVV10": -3.47, "optB88-vdW": -3.09, "BEEF-vdW": -2.27}, "energy_per_area_in_rev-vdW-DF2_eV_per_nm²": -11.2, "change_of_work_function_eV": {"rev-vdW-DF2": -1.65, "r²SCAN+rVV10": -1.82, "optB88-vdW": -1.6, "BEEF-vdW": -1.55}, "work_function_of_the_clean_slab_eV": {"rev-vdW-DF2": 5.08, "r²SCAN+rVV10": 5.01, "optB88-vdW": 5.06, "BEEF-vdW": 5.06}, "tilt_of_each_tail_degrees": [91, 10], "thickness_Å": 4.6, "each_molecule's_bonds_to_the_face_Å": ["O–W 2.11, O–W 2.17, C–W 2.21, C–W 2.24, O–W 2.34, C–W 2.39, C–W 2.43, C–W 2.44, C–W 2.48, C–W 2.51, C–W 2.53, C–W 2.55, C–W 2.56, C–W 2.63, C–W 2.69", "O–W 2.07, O–W 2.11"], "packings_relaxed_with_the_potential": 196, "doubts": ["Some of these results are doubtful; see the notes after them."], "notes_on_the_results": {"doubts": ["A carboxylate has bent over, and binds through its carbon too. Its dipole is unlike the upright form's.", "A ring has leant over, and binds the metal through its own carbons, so its values are unlike an upright layer's, which in BEEF-vdW is often the lower."]}}], "between_the_densities": {"molecules_per_nm²_with_the_lowest_energy_per_molecule": {"rev-vdW-DF2": 3.54, "r²SCAN+rVV10": 3.54, "optB88-vdW": 3.54, "BEEF-vdW": 3.54}, "one_density_is_within_0.05_eV_of_the_lowest_in_every_method": true, "energy_of_each_added_molecule_eV": {"from 4.04 to 4.72 per nm²": {"r²SCAN+rVV10": -1.6, "optB88-vdW": -3.8, "BEEF-vdW": -4.3}}, "note": "An added molecule's energy is a small difference between two layers, which magnifies their errors several times."}, "structure_of_one_layer": {"molecules_per_nm²": 4.72, "cell_Å": [[5.476, 7.744, 0.0], [-3.65, 2.581, 0.0], [0.0, 0.0, 30.0]], "atoms_Å": ["W 0.91 1.29 1.00 held", "W 1.83 2.58 3.24 held", "W -0.92 6.45 5.50", "W 0.01 7.76 7.74", "W 0.00 3.87 1.00 held", "W 0.91 5.16 3.24 held", "W 1.83 6.46 5.50", "W 2.77 7.78 7.75", "W 2.74 3.87 1.00 held", "W 3.65 5.16 3.24 held", "W 0.91 9.03 5.50", "W -3.65 2.61 7.59", "W 1.83 6.45 1.00 held", "W 2.74 7.74 3.24 held", "W -1.82 1.29 5.45", "W -0.94 2.57 7.59", "W 4.56 6.45 1.00 held", "W 0.00 0.00 3.24 held", "W -2.74 3.87 5.46", "W -1.85 5.12 7.75", "W -1.83 1.29 1.00 held", "W -0.91 2.58 3.24 held", "W 0.01 3.88 5.50", "W 0.90 5.15 7.74", "O 0.95 4.91 9.82", "C 1.12 3.79 10.43", "O 1.50 2.73 9.80", "C 0.81 3.68 11.86", "C 0.84 2.43 12.50", "C 0.57 2.34 13.86", "C 0.28 3.50 14.60", "C 0.25 4.74 13.96", "C 0.49 4.83 12.60", "H 1.08 1.53 11.92", "H 0.59 1.37 14.35", "H 0.09 3.43 15.67", "H 0.00 5.65 14.53", "H 0.44 5.79 12.08", "O 2.49 8.00 9.80", "C 1.36 8.01 10.42", "O 0.25 7.80 9.82", "C 1.37 8.34 11.86", "C 0.18 8.25 12.60", "C 0.18 8.52 13.96", "C 1.37 8.90 14.60", "C 2.55 9.03 13.85", "C 2.55 8.74 12.49", "H -0.74 7.97 12.09", "H -0.75 8.45 14.53", "H 1.37 9.12 15.67", "H 3.47 9.33 14.34", "H 3.48 8.81 11.91"]}, "run_times": ["rev-vdW-DF2 relaxation of a molecule in VASP, with the learned potential PET-MAD-S choosing the steps (15 atoms): 346 s on 32 vCPUs (AMD EPYC).", "single points of a molecule in VASP, in rev-vdW-DF2, optB88-vdW, BEEF-vdW (15 atoms): 244 s on 32 vCPUs (AMD EPYC).", "single points of a molecule in VASP, in r²SCAN+rVV10 (15 atoms): 182 s on 32 vCPUs (AMD EPYC).", "rev-vdW-DF2 relaxation of a molecule in VASP, with the learned potential PET-MAD-S choosing the steps (2 atoms): 160 s on 8 vCPUs (AMD EPYC).", "single points of a molecule in VASP, in rev-vdW-DF2, optB88-vdW, BEEF-vdW (2 atoms): 206 s on 8 vCPUs (AMD EPYC).", "single points of a molecule in VASP, in r²SCAN+rVV10 (2 atoms): 183 s on 8 vCPUs (AMD EPYC).", "search over packings with the learned potential PET-MAD-S and D3, 15 runs (44 to 60 atoms): 180 to 426 s each on 32 vCPUs (AMD EPYC, Intel Xeon).", "rev-vdW-DF2 relaxation in VASP, with the learned potential PET-MAD-S choosing the steps, 11 runs (52 to 60 atoms): 833 to 2,451 s each on 32 vCPUs (AMD EPYC, Intel Xeon).", "rev-vdW-DF2 relaxation in VASP, with the learned potential PET-MAD-S choosing the steps, 16 runs (16 to 32 atoms): 702 to 3,825 s each on 16 vCPUs (AMD EPYC, Intel Xeon).", "single points in VASP, in rev-vdW-DF2, optB88-vdW, BEEF-vdW, 7 runs (52 to 60 atoms): 1,934 to 3,187 s each on 32 vCPUs (AMD EPYC, Intel Xeon).", "single points in VASP, in rev-vdW-DF2, optB88-vdW, BEEF-vdW, 7 runs (24 to 32 atoms): 2,099 to 3,481 s each on 16 vCPUs (AMD EPYC, Intel Xeon).", "single points in VASP, in r²SCAN+rVV10, 6 runs (24 to 60 atoms): 3,227 to 7,516 s each on 32 vCPUs (AMD EPYC, Intel Xeon).", "single points in VASP, in rev-vdW-DF2, with spin, 3 runs (52 to 60 atoms): 520 to 746 s each on 32 vCPUs (AMD EPYC, Intel Xeon).", "search over packings with the learned potential PET-MAD-S and D3, 7 runs (26 to 30 atoms): 102 to 219 s each on 16 vCPUs (AMD EPYC, Intel Xeon)."]}